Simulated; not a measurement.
{"reaction": "TaCl5 + Si2Cl6 → Ta(SiCl3)Cl4 + SiCl4", "what": "Silylation in the gas: Cl on Ta changes places with SiCl3 on the Si of Si2Cl6.", "about": "One reaction of two uncharged molecules in the gas. The first is a precursor for atomic layer or chemical vapour deposition, a fragment of one or the product of its earlier exchanges, and the other a co-reactant, etchant, by-product or radical that it may meet. Such reactions run where doses overlap, and are only analogues of those on a surface. The reaction was listed by rule, so the same pair may react faster in another way, and its molecules may never have been made. Each is taken as a monomer, though some, such as BH3 and many of Al's, dimerise. Formulas show which atoms are joined, and no multiple bonds.", "method": {"program": "PySCF 2.15.1, in Gaussian basis sets with density fitting. Elements beyond Kr have scalar-relativistic core potentials, and lighter ones no relativity.", "search": "The learned potential OrbMol-v2 searched each molecule's shapes, conformers and spins. It sought the path from random guesses with the bonds half made, and by drawing the free molecules together, and followed each saddle down on both sides. Isomers of one complex are taken to interconvert freely.", "structures": "The lowest few forms of each molecule and the lowest path's saddles were relaxed in ωB97X-D3(BJ), in def2-TZVP with def2-SVP on C and H. So were that path's intermediates, and the reactants' complex and the deepest one where the potential binds them by over 34 kJ/mol, in one whole spin. That functional also gave the harmonic vibrations (by finite differences), the dipoles, the Mayer bond orders and the Hirshfeld charges, whose free atoms are spherical, spin-restricted Hartree–Fock ones.", "energies": "Single points on those structures in def2-TZVPD, with no counterpoise correction. ωB97M-V is the main method, and each molecule has the spin that is lowest in it. Open shells are unrestricted, and so is a singlet saddle, pair's complex or molecule with a partly filled d shell, where ωB97X-D3(BJ) finds that lower. Those states were tested for stability only in that functional, from which the others start. The d⁰ molecules of Cr, Ru and Os were tested too, unless a doubt says otherwise, but are taken as open shells only where all four functionals prefer that by 8 kJ/mol or more, since exact exchange favours it. Other singlet molecules are restricted and untested. r²SCAN has no exact exchange, and usually puts barriers too low. Spin–orbit coupling is left out, but for the levels of free O, OH and halogen atoms, which are from separate first-order PBE0 runs in our DFT code.", "CCSD(T)": "On restricted Hartree–Fock orbitals with a frozen core, in def2-TZVPP, plus MP2's change on going to def2-QZVPP. It isn't extrapolated to a complete basis. Transition metals' outer s and p shells, and the d shells of Ga to Br and In to I, are correlated in these valence bases with no counterpoise correction, which overbinds their saddles and complexes (by up to 26 kJ/mol, or 39%, in a few tests in MP2).", "thermal_terms": "Ideal gases at 1 bar, of rigid rotors with unscaled harmonic vibrations, each in one conformer. The entropy of modes under about 100 cm⁻¹ is damped by Grimme's formula. All the methods share these terms.", "rates": "Transition-state theory from the free reactants over each saddle, with Eckart's tunnelling. That is in series with their meeting, as hard spheres 5 Å across, and with the products' parting, by detailed balance with such a meeting (or for a single product, with its falling apart at kT/h). They're forward rates, in the limit of high pressure, with any complex in a steady state. An error of 10 kJ/mol changes one eightfold at 300 °C. The shared entropies' error can be tenfold too, and isn't in the spread."}, "known_errors": ["Against measurements on small molecules, ωB97M-V missed three of our five marks. Its reaction enthalpies are off by 7 kJ/mol on average (8%) in 27 cases with no transition metal, which passed, and by 20 (24%) in 14 with one, which missed. Its 16 rates of abstraction are off threefold on average, which passed. Its 12 other rates are off twentyfold, and their changes between like cases by 106%, which missed. The worst are its only two of transition metals: Ti(NMe2)4 with NH3 is ten million times too slow, for no known reason, and Fe(CO)4 with H2, which changes spin, 20,000 times too fast. Its 20 activation energies are off by 7 kJ/mol (42%), which missed. In that order CCSD(T), which lacks that Ti case, is off by 6%, 16%, elevenfold, eightfold and 21%. Four more cases have no calculated rate. Nearly all the rates are of silanes and germanes, and none is of Mo, W, Ru, Rh or Ir, nor of an exchange between centres, a silylation, an addition to an oxo or a transfer of O.", "In 47 random cases with a rate, most of them small, a separate search from other random starts gave one over ten times higher in 1 (2%), by 300,000 times, and over ten times lower in 2.", "DFT refines only the potential's lowest saddle for a stage, unless that fails. "], "molecules": {"TaCl5": {"spin": "singlet", "reacting_bonds": ["Ta–Cl 2.27 Å, order 1.22"], "charges_e": ["Ta +0.61"], "dipole_D": 0.0, "symmetry_number": 6}, "Si2Cl6": {"spin": "singlet", "reacting_bonds": ["Si–Si 2.31 Å, order 0.90"], "charges_e": ["Si +0.24"], "dipole_D": 0.0, "symmetry_number": 6}, "Ta(SiCl3)Cl4": {"spin": "singlet", "reacting_bonds": ["Ta–Si 2.56 Å, order 0.85"], "charges_e": ["Ta +0.47"], "dipole_D": 0.52, "symmetry_number": 1}, "SiCl4": {"spin": "singlet", "reacting_bonds": ["Si–Cl 2.02 Å, order 1.25"], "charges_e": ["Si +0.34"], "dipole_D": 0.01, "symmetry_number": 12}}, "reaction_enthalpy_at_298_K_kJ_mol": {"ωB97M-V": 22.5, "PW6B95-D3(BJ)": 24.2, "PBE0-D3(BJ)": 33.3, "r²SCAN-D4": 39.2, "CCSD(T)": 28.6, "range": "16.7 kJ/mol, 56% of their mean size", "signs": "agree"}, "of_which_zero_point_kJ_mol": 0.7, "reaction_entropy_at_298_K_J_mol_K": -3.1, "ωB97M-V_reaction_free_energy_at_1_bar_kJ_mol": {"100 °C": 23.2, "200 °C": 22.8, "300 °C": 22.2, "400 °C": 21.5}, "paths": [{"whole_spin": "singlet", "tries": 216, "path": "The lowest found. A lower one may exist.", "another_search": "Those tries were in two searches, of which the other found no path.", "stages": [{"saddle_between": "the reactants' complex and the products' complex, by descents in DFT", "imaginary_mode_cm-1": "142i", "enthalpy_over_the_free_reactants_at_298_K_kJ_mol": {"ωB97M-V": 167.9, "PW6B95-D3(BJ)": 150.5, "PBE0-D3(BJ)": 162.4, "r²SCAN-D4": 175.2, "range": "24.7 kJ/mol, 15% of their mean size", "signs": "agree"}, "of_which_zero_point_kJ_mol": 2.4, "entropy_at_298_K_J_mol_K": -197.0, "parting": ["Ta–Cl 2.68 Å, order 0.41", "Si–Si 2.69 Å, order 0.53"], "forming": ["Ta–Si 3.24 Å, order 0.20", "Si–Cl 2.13 Å, order 0.92"], "other_bonds_between_the_two": ["Ta–Cl 2.58 Å, order 0.50"], "charge_on_the_first_reactants_atoms_e": 0.15, "structure_Å": "Ta 0.00 0.00 0.00; Cl -0.81 -1.18 -1.76; Cl 2.20 -0.56 -1.42; Cl 0.17 2.01 -1.05; Cl -2.10 0.15 0.83; Cl 0.77 -1.77 1.21; Cl 5.19 0.23 0.55; Si 3.75 0.77 -0.80; Cl 4.85 0.37 -2.52; Cl 3.41 2.75 -1.09; Si 2.60 1.07 1.61; Cl 0.48 1.38 2.13; Cl 3.08 -0.26 3.10; Cl 3.34 2.87 2.28"}], "lowest_complexes_found": [{"what": "the products' complex", "enthalpy_over_the_free_reactants_at_298_K_kJ_mol": {"ωB97M-V": 3.3, "PW6B95-D3(BJ)": 1.8, "PBE0-D3(BJ)": 13.3, "r²SCAN-D4": 25.7, "range": "23.9 kJ/mol, 217% of their mean size", "signs": "too near zero to tell"}, "entropy_at_298_K_J_mol_K": -157.0, "parting": ["Ta–Cl 4.01 Å, order 0.03", "Si–Si 4.42 Å, order 0.00"], "forming": ["Ta–Si 2.56 Å, order 0.87", "Si–Cl 2.03 Å, order 1.19"], "other_bonds_between_the_two": ["Ta–Cl 2.83 Å, order 0.32"], "charge_on_the_first_reactants_atoms_e": -0.05}]}], "rates": {"°C": [100, 200, 300, 400], "log10_rate_constant_cm3_per_molecule_and_s": {"ωB97M-V": [-40.2, -35.0, -31.6, -29.2], "PW6B95-D3(BJ)": [-37.8, -33.1, -30.1, -27.9], "PBE0-D3(BJ)": [-39.4, -34.4, -31.1, -28.8], "r²SCAN-D4": [-41.2, -35.9, -32.3, -29.8], "range": [3.4, 2.8, 2.2, 1.9]}, "ωB97M-V_log10_chance_per_collision": [-30.5, -25.3, -22.0, -19.6], "ωB97M-V_limited_at_300_°C_by": "a saddle", "ωB97M-V_tunnelling_factor_at_the_highest_saddle": [1.0, 1.0, 1.0, 1.0]}, "doubts": ["Some of these results are doubtful; see the notes after them."], "notes_on_the_results": {"doubts": ["Only one of the two searches found the lowest saddle, and it found no other near it. So this pair's saddles are easily missed, and a far lower one may exist.", "In the product an atom bridges the metal and a Si (Si–Cl 2.11 Å, order 0.98), which its formula doesn't show."]}, "run_times": ["search over shapes, conformers and spins, with the learned potential OrbMol-v2, 4 runs (5 to 9 atoms): 10 to 36 s each on 4 vCPUs (AMD EPYC, Intel Xeon).", "ωB97X-D3(BJ) relaxations and vibrations, and single points in four functionals, in PySCF, 3 runs (5 to 8 atoms): 105 to 623 s each on 8 vCPUs (AMD EPYC).", "ωB97X-D3(BJ) relaxations and vibrations, and single points in four functionals, in PySCF (9 atoms): 2,107 s on 16 vCPUs (AMD EPYC).", "search for a reaction's path, with the learned potential OrbMol-v2, 2 runs (14 atoms): 366 to 574 s each on 16 vCPUs (AMD EPYC, Intel Xeon).", "ωB97X-D3(BJ) relaxation of a complex, its vibrations, and single points in four functionals, in PySCF, 2 runs (14 atoms): 3,824 to 4,795 s each on 32 vCPUs (AMD EPYC).", "ωB97X-D3(BJ) saddle search and vibrations, and single points in four functionals, in PySCF (14 atoms): 13,243 s on 32 vCPUs (AMD EPYC).", "CCSD(T) in a triple-zeta basis, and MP2 in that and a quadruple-zeta one, in PySCF, 2 runs (6 to 8 atoms): 460 to 1,452 s each on 16 vCPUs (AMD EPYC).", "CCSD(T) in a triple-zeta basis, and MP2 in that and a quadruple-zeta one, in PySCF (9 atoms): 2,092 s on 32 vCPUs (AMD EPYC).", "CCSD(T) in a triple-zeta basis, and MP2 in that and a quadruple-zeta one, in PySCF (5 atoms): 164 s on 8 vCPUs (AMD EPYC)."]}